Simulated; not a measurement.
{"material": "Fd-3m TiW(110) [bcc (110)] on F-43m CuBr(110)", "family": "metals on semiconductors and insulators", "design": {"substrate": "CuBr", "film": "TiW", "fit": 1}, "method": "One abrupt interface between two stoichiometric slabs in vacuum, at 0 K, with the film strained to the substrate. Indices are on the axes of each space group's standard setting. Each crystal was relaxed beforehand in r²SCAN+rVV10 in VASP. The learned potential PET-MAD ranked its faces and endings, and with D3 chose the arrangement, and but for magnetic metals and some other magnets set the film's thinning and inner displacements and each slab's far face, which DFT holds as they are. r²SCAN+rVV10 in our DFT code (PAW, 480 eV, dipole correction) relaxed up to 6 Å on each side of the interface, and the same atoms of each slab alone, for up to three pairs of endings. The values are those of the pair with the highest work of separation less the cost of its two cuts, which is the potential's less what the bare slabs gain in DFT. Band edges are those of the unstrained bulk crystals in HSE06, plus any spin–orbit shift from r²SCAN in VASP, lined up by the atoms' potentials in each slab's middle, and followed to the interface along any field there.", "check_against_measurements": {"summary": "The barriers were compared with published measurements on 249 pairs, whatever face was measured and with a pair's two barriers related by its measured gap, and were 0.45 eV off for electrons and 0.53 for holes (root mean square), with the largest misses on wide gaps. Their differences between two substrates under one metal beat predicting none, though for electrons only narrowly without the gaps of over 5 eV, but those between two metals on one substrate didn't: they were 0.44 eV off against 0.38, though 70% of those measured at 0.2 eV or more had the right sign. The works were compared with those of 62 pairs, mostly from liquid drops on ceramics or glass and then raised by 28% (the median by which the solid metals' calculated surface energies exceed their liquids' measured surface tensions), and were 0.76 J/m² too high on average, most of all on nitrides, SiC and diamond, and their differences were worse than predicting none (1.04 against 0.54 J/m²). The dipole is unchecked. Where two metals' barriers were calculated to differ by 0.65 eV or more, the measured difference was typically a third of that, so a ranking of metals is the calculation's, and may not hold in real contacts. The 25 electron barriers that were calculated at 0.6 eV or less, with 1.5 eV or more for holes, were 0.5 eV too low on average. About a fifth of the library was added after this comparison: most of its magnets, ordered alloys and semimetals, every crystal of over 24 atoms, and those with Pr, Nd or a noble gas. Eleven electron barriers with those metals, seven of them Cr's, were then 0.77 eV off, or 0.43 without Cr on BN, which was 2.2 eV too low. Three more were stopped unfinished.", "properties": {"electron barrier": {"bar": "missed, with an error in a change of substrate of 0.63 eV, against a bar of 0.40 and 1.31 for predicting no change", "least_change_taken_as_resolved": "0.65 eV"}, "hole barrier": {"bar": "missed, with an error in a change of substrate of 0.80 eV, against a bar of 0.40 and 1.71 for predicting no change", "least_change_taken_as_resolved": "0.8 eV"}}, "failed": {"a barrier's change between two metals on one substrate": "an error of 0.44 eV, against a bar of 0.40 and 0.38 for predicting no change", "work of separation": "an error in a change of 1.04 J/m², against a bar of 0.45 and 0.54 for predicting no change"}}, "known_limit": "Against measurements of liquid metals on crystals with a gap, this method's works of separation did worse than predicting no change. They are those of ideal, clean faces, and can be many times the measured ones, above all on diamond, SiC and nitrides. Our DFT code often warns that a k-mesh, which is shifted off Γ, lacks the crystal's symmetry. For 107 bulk crystals with that warning, the HSE06 gaps were within 0.1 eV of VASP's. Its effect on the slabs is untested.", "warnings": ["TiW is a small ordered cell, which stands for a crystal whose mixed atoms are usually disordered.", "Nothing tests how far the two crystals would react in time, or whether this interface could be grown. Other faces, endings or oxygen contents can give very different values."], "caution": "Some of these results are doubtful; see the notes after them.", "substrate": {"formula": "CuBr", "space_group": "F-43m", "lattice_lengths_A": [5.624, 5.624, 5.624], "face": "(110)", "cells_in_the_ending": 1, "outer_planes_before_relaxing": "CuBr, CuBr at 2.0 Å", "on_the_relaxed_bare_face": "each element's outermost atom lies at a depth of 0.0 Å for Br and 1.3 Å for Cu", "hse06_gap_eV": 2.19, "r2scan_rvv10_gap_without_spin_orbit_coupling_eV": 0.88, "spin_orbit_coupling_included": true, "bare_ionisation_energy_eV": 5.89, "bare_electron_affinity_eV": 3.71}, "film": {"formula": "TiW", "space_group": "Fd-3m", "lattice_lengths_A": [6.341, 6.341, 6.341], "face": "(110)", "cells_in_the_ending": 1, "outer_planes_before_relaxing": "Ti₂W₂, Ti₂W₂ at 2.2 Å", "on_the_relaxed_bare_face": "each element's outermost atom lies at a depth of 0.0 Å for Ti and 0.2 Å for W", "note": "The lattice lengths are the unstrained crystal's, and the bare levels the strained film's.", "bare_work_function_eV": 4.59}, "fit": "3 cells of TiW(110) on 4 of CuBr(110), with [1-1-2] along [1-10], in 89.4 Å² and 168 atoms; the film is strained by +2.4% and +2.4% in the plane and −2.7% along its normal", "values": {"electron_barrier_eV": 1.19, "hole_barrier_eV": 0.99, "work_of_separation_J_per_m2": 2.42, "shortest_distance_across_A": 2.54, "interface_dipole_eV": -0.31}, "standard_errors": {}, "definitions": {"electron_barrier_eV": "The substrate's conduction edge less the Fermi level.", "hole_barrier_eV": "The Fermi level less the substrate's valence edge.", "work_of_separation_J_per_m2": "The energy to part the interface into two relaxed slabs, with the film still strained.", "shortest_distance_across_A": "The shortest distance between an atom of the substrate and one of the film.", "interface_dipole_eV": "How far joining raises the film's levels against the substrate's, from where a common vacuum level puts them."}, "search": ["the learned potential PET-MAD, with D3's dispersion, relaxed 32 placings, and has a work of separation of 2.60 J/m² for this one", "CuBr ends, before relaxing and in one cell of its face, in CuBr, CuBr at 2.0 Å", "TiW ends, before relaxing and in one cell of its face, in Ti₂W₂, Ti₂W₂ at 2.2 Å", "TiW's indices are on its ordered cell's axes, and its (110) is the (110) face of its parent bcc"], "other_endings": [], "bonding": "shortest distance across 2.54 Å (W–Cu, the film's atom first); contacts within 1.17 times their covalent radii and 0.7 Å of both atoms' shortest: W–Cu 11.2 per nm² at 2.54–3.00 Å, Ti–Cu 13.4 per nm² at 2.55–3.19 Å, Ti–Br 6.7 per nm² at 2.57–2.76 Å, W–Br 6.7 per nm² at 2.66–2.90 Å", "structure": {"cell_A": [[7.953, 0.0, 0.0], [0.0, 11.247, 0.0], [0.0, 0.0, 48.0]], "symbols": "Cu Br Cu Br Cu Br Cu Br Cu Br Cu Br Cu Br Cu Br Cu Br Cu Br Cu Br Cu Br Cu Br Cu Br Cu Br Cu Br Cu Br Cu Br Cu Br Cu Br Cu Br Cu Br Cu Br Cu Br Cu Br Cu Br Cu Br Cu Br Cu Br Cu Br Cu Br Cu Br Cu Br Cu Br Cu Br Cu Br Cu Br Cu Br Cu Br Cu Br Cu Br Cu Br Cu Br Cu Br Cu Br Cu Br Cu Br Cu Br Ti Ti W W Ti Ti W W Ti Ti W W Ti Ti W W Ti Ti W W Ti Ti W W Ti Ti W W Ti Ti W W Ti Ti W W Ti Ti W W Ti Ti W W Ti Ti W W Ti Ti W W Ti Ti W W Ti Ti W W Ti Ti W W Ti Ti W W Ti Ti W W", "substrate_atoms": 96, "positions_from_the_learned_potential_A": [[2.01, 3.3, 7.87], [0.02, 3.85, 6.61], [0.02, 10.64, 8.65], [2.0, 1.0, 8.75], [1.99, 2.69, 10.43], [0.01, 4.04, 10.85], [0.0, 0.0, 12.69], [1.99, 1.41, 12.69], [1.99, 2.81, 14.67], [0.0, 4.22, 14.67], [0.0, 0.0, 16.66], [1.99, 1.41, 16.66], [1.99, 2.81, 18.65], [0.0, 4.22, 18.65], [0.0, 0.0, 20.64], [1.99, 1.41, 20.64], [1.99, 2.81, 22.63], [0.0, 4.22, 22.63], [7.88, 0.22, 24.42], [2.0, 1.46, 24.67], [1.95, 3.31, 26.43], [7.73, 4.15, 26.27], [0.34, 9.8, 28.57], [2.33, 1.54, 28.36], [2.01, 8.93, 7.87], [0.02, 9.47, 6.61], [0.02, 5.02, 8.65], [2.0, 6.63, 8.75], [1.99, 8.31, 10.43], [0.01, 9.66, 10.85], [0.0, 5.62, 12.69], [1.99, 7.03, 12.69], [1.99, 8.44, 14.67], [0.0, 9.84, 14.67], [0.0, 5.62, 16.66], [1.99, 7.03, 16.66], [1.99, 8.44, 18.65], [0.0, 9.84, 18.65], [0.0, 5.62, 20.64], [1.99, 7.03, 20.64], [1.99, 8.44, 22.63], [0.0, 9.84, 22.63], [7.91, 5.84, 24.43], [1.98, 7.12, 24.7], [1.87, 8.97, 26.57], [7.65, 9.74, 26.25], [0.33, 4.1, 28.56], [2.37, 7.11, 28.35], [5.99, 3.3, 7.87], [4.0, 3.85, 6.61], [3.99, 10.64, 8.65], [5.98, 1.0, 8.75], [5.97, 2.69, 10.43], [3.98, 4.04, 10.85], [3.98, 0.0, 12.69], [5.96, 1.41, 12.69], [5.96, 2.81, 14.67], [3.98, 4.22, 14.67], [3.98, 0.0, 16.66], [5.96, 1.41, 16.66], [5.96, 2.81, 18.65], [3.98, 4.22, 18.65], [3.98, 0.0, 20.64], [5.96, 1.41, 20.64], [5.96, 2.81, 22.63], [3.98, 4.22, 22.63], [4.02, 0.13, 24.48], [5.92, 1.52, 24.65], [5.6, 3.62, 28.58], [4.17, 4.19, 26.51], [2.92, 10.18, 28.6], [6.19, 1.01, 28.33], [5.99, 8.93, 7.87], [4.0, 9.47, 6.61], [3.99, 5.02, 8.65], [5.98, 6.63, 8.75], [5.97, 8.31, 10.43], [3.98, 9.66, 10.85], [3.98, 5.62, 12.69], [5.96, 7.03, 12.69], [5.96, 8.44, 14.67], [3.98, 9.84, 14.67], [3.98, 5.62, 16.66], [5.96, 7.03, 16.66], [5.96, 8.44, 18.65], [3.98, 9.84, 18.65], [3.98, 5.62, 20.64], [5.96, 7.03, 20.64], [5.96, 8.44, 22.63], [3.98, 9.84, 22.63], [3.97, 5.79, 24.44], [5.92, 7.11, 24.64], [5.62, 9.42, 28.5], [4.11, 9.79, 26.45], [2.89, 4.54, 28.57], [6.07, 6.69, 28.39], [5.6, 8.78, 41.39], [5.56, 0.38, 41.39], [2.94, 2.23, 41.23], [2.91, 10.68, 41.23], [4.25, 1.31, 39.18], [1.61, 0.36, 39.18], [4.26, 9.74, 39.22], [6.91, 10.67, 39.22], [5.58, 8.8, 37.0], [5.58, 0.36, 37.0], [2.93, 2.24, 37.0], [2.93, 10.67, 37.0], [4.26, 1.31, 34.82], [1.6, 0.36, 34.82], [4.24, 9.74, 34.86], [6.91, 10.67, 34.83], [5.59, 8.79, 32.68], [5.57, 0.39, 32.63], [2.95, 2.21, 32.6], [2.91, 10.67, 32.67], [4.28, 1.3, 30.25], [1.58, 0.23, 30.46], [4.28, 9.71, 30.71], [6.85, 10.74, 30.51], [0.3, 1.29, 41.39], [0.25, 4.13, 41.39], [5.59, 5.98, 41.23], [5.56, 3.18, 41.23], [6.9, 5.06, 39.18], [4.26, 4.11, 39.18], [6.91, 2.24, 39.22], [1.61, 3.18, 39.22], [0.28, 1.3, 37.0], [0.28, 4.11, 37.0], [5.58, 5.99, 37.0], [5.59, 3.17, 37.0], [6.9, 5.06, 34.83], [4.26, 4.11, 34.83], [6.91, 2.25, 34.82], [1.62, 3.16, 34.83], [0.29, 1.31, 32.62], [0.28, 4.12, 32.65], [5.57, 6.01, 32.58], [5.62, 3.17, 32.64], [6.87, 5.15, 30.4], [4.26, 4.12, 30.67], [6.92, 2.36, 30.5], [1.62, 3.14, 30.51], [2.95, 5.03, 41.39], [2.91, 7.88, 41.39], [0.29, 9.73, 41.23], [0.26, 6.93, 41.23], [1.6, 8.8, 39.18], [6.91, 7.86, 39.18], [1.6, 5.99, 39.22], [4.26, 6.92, 39.22], [2.93, 5.05, 37.0], [2.93, 7.86, 37.0], [0.28, 9.74, 37.0], [0.28, 6.92, 37.0], [1.6, 8.79, 34.82], [6.92, 7.86, 34.81], [1.59, 5.99, 34.83], [4.26, 6.92, 34.84], [2.91, 5.05, 32.66], [2.93, 7.84, 32.64], [0.27, 9.74, 32.61], [0.27, 6.92, 32.59], [1.69, 8.67, 30.42], [6.88, 8.02, 30.43], [1.61, 5.82, 30.53], [4.26, 6.96, 30.44]], "relaxed_positions_A": [[2.01, 3.3, 7.87], [0.02, 3.85, 6.61], [0.02, 10.64, 8.65], [2.0, 1.0, 8.75], [1.99, 2.69, 10.43], [0.01, 4.04, 10.85], [0.0, 0.0, 12.69], [1.99, 1.41, 12.69], [1.99, 2.81, 14.67], [0.0, 4.22, 14.67], [0.0, 0.0, 16.66], [1.99, 1.41, 16.66], [1.99, 2.81, 18.65], [0.0, 4.22, 18.65], [0.0, 0.0, 20.64], [1.99, 1.41, 20.64], [1.99, 2.81, 22.63], [0.0, 4.22, 22.63], [7.91, 0.21, 24.46], [2.01, 1.45, 24.67], [1.97, 3.28, 26.44], [7.76, 4.14, 26.23], [0.32, 9.83, 28.57], [2.38, 1.48, 28.35], [2.01, 8.93, 7.87], [0.02, 9.47, 6.61], [0.02, 5.02, 8.65], [2.0, 6.63, 8.75], [1.99, 8.31, 10.43], [0.01, 9.66, 10.85], [0.0, 5.62, 12.69], [1.99, 7.03, 12.69], [1.99, 8.44, 14.67], [0.0, 9.84, 14.67], [0.0, 5.62, 16.66], [1.99, 7.03, 16.66], [1.99, 8.44, 18.65], [0.0, 9.84, 18.65], [0.0, 5.62, 20.64], [1.99, 7.03, 20.64], [1.99, 8.44, 22.63], [0.0, 9.84, 22.63], [7.93, 5.87, 24.42], [2.01, 7.12, 24.7], [1.9, 8.94, 26.64], [7.69, 9.72, 26.23], [0.3, 4.04, 28.54], [2.4, 7.12, 28.36], [5.99, 3.3, 7.87], [4.0, 3.85, 6.61], [3.99, 10.64, 8.65], [5.98, 1.0, 8.75], [5.97, 2.69, 10.43], [3.98, 4.04, 10.85], [3.98, 0.0, 12.69], [5.96, 1.41, 12.69], [5.96, 2.81, 14.67], [3.98, 4.22, 14.67], [3.98, 0.0, 16.66], [5.96, 1.41, 16.66], [5.96, 2.81, 18.65], [3.98, 4.22, 18.65], [3.98, 0.0, 20.64], [5.96, 1.41, 20.64], [5.96, 2.81, 22.63], [3.98, 4.22, 22.63], [4.03, 0.11, 24.5], [5.94, 1.51, 24.65], [5.62, 3.61, 28.62], [4.18, 4.19, 26.53], [2.91, 10.2, 28.63], [6.14, 1.04, 28.33], [5.99, 8.93, 7.87], [4.0, 9.47, 6.61], [3.99, 5.02, 8.65], [5.98, 6.63, 8.75], [5.97, 8.31, 10.43], [3.98, 9.66, 10.85], [3.98, 5.62, 12.69], [5.96, 7.03, 12.69], [5.96, 8.44, 14.67], [3.98, 9.84, 14.67], [3.98, 5.62, 16.66], [5.96, 7.03, 16.66], [5.96, 8.44, 18.65], [3.98, 9.84, 18.65], [3.98, 5.62, 20.64], [5.96, 7.03, 20.64], [5.96, 8.44, 22.63], [3.98, 9.84, 22.63], [3.98, 5.75, 24.48], [5.92, 7.1, 24.63], [5.62, 9.46, 28.52], [4.14, 9.78, 26.47], [2.86, 4.48, 28.59], [6.08, 6.62, 28.45], [5.6, 8.78, 41.4], [5.56, 0.38, 41.39], [2.94, 2.23, 41.24], [2.91, 10.68, 41.24], [4.25, 1.31, 39.19], [1.61, 0.36, 39.19], [4.25, 9.74, 39.23], [6.91, 10.68, 39.23], [5.58, 8.8, 37.01], [5.58, 0.36, 37.01], [2.93, 2.24, 37.01], [2.93, 10.67, 37.01], [4.25, 1.31, 34.83], [1.61, 0.35, 34.82], [4.24, 9.74, 34.87], [6.92, 10.68, 34.85], [5.6, 8.79, 32.72], [5.55, 0.37, 32.65], [2.95, 2.22, 32.64], [2.9, 10.68, 32.69], [4.26, 1.32, 30.29], [1.53, 0.25, 30.48], [4.29, 9.69, 30.74], [6.84, 10.71, 30.55], [0.3, 1.29, 41.4], [0.25, 4.13, 41.39], [5.59, 5.98, 41.24], [5.56, 3.18, 41.24], [6.9, 5.06, 39.19], [4.26, 4.11, 39.19], [6.91, 2.24, 39.23], [1.6, 3.18, 39.23], [0.28, 1.3, 37.01], [0.28, 4.11, 37.01], [5.58, 5.99, 37.01], [5.58, 3.17, 37.01], [6.9, 5.06, 34.82], [4.27, 4.11, 34.82], [6.89, 2.25, 34.85], [1.61, 3.16, 34.86], [0.28, 1.31, 32.66], [0.3, 4.11, 32.68], [5.57, 6.02, 32.61], [5.63, 3.16, 32.67], [6.95, 5.09, 30.46], [4.25, 4.15, 30.7], [6.94, 2.33, 30.54], [1.59, 3.19, 30.56], [2.95, 5.04, 41.4], [2.9, 7.88, 41.39], [0.29, 9.73, 41.24], [0.26, 6.93, 41.24], [1.6, 8.81, 39.19], [6.91, 7.86, 39.19], [1.6, 5.99, 39.23], [4.26, 6.93, 39.23], [2.93, 5.05, 37.01], [2.93, 7.86, 37.01], [0.28, 9.74, 37.01], [0.28, 6.92, 37.01], [1.58, 8.78, 34.82], [6.93, 7.85, 34.81], [1.59, 5.98, 34.84], [4.27, 6.92, 34.85], [2.89, 5.07, 32.68], [2.96, 7.86, 32.65], [0.26, 9.74, 32.64], [0.28, 6.93, 32.63], [1.65, 8.73, 30.48], [6.85, 8.01, 30.47], [1.61, 5.84, 30.56], [4.26, 6.96, 30.48]], "largest_force_eV_per_A": 0.042}, "notes_on_the_results": {"warnings": ["The joined cell has rearranged, moving an atom of Cu in CuBr by 2.2 Å, and another search could end elsewhere.", "The crystals have begun to react or mix, and the values include that. These atoms have lost at least half of their shortest bonds to their own crystal, and are bonded to the other: 1 Cu of CuBr (from Br to Ti) and 1 Cu of CuBr (from Br to W).", "Alone, the slab of CuBr has rearranged, moving an atom of Cu by 1.2 Å. Its bare levels are that slab's, and the work is measured against it."]}, "run_times": ["structure search with the learned potential PET-MAD and D3 (168 atoms): 438 s on 16 vCPUs (AMD EPYC).", "r²SCAN+rVV10 potentials and edges of a bulk crystal in our DFT code (2 atoms): 6 s on 16 vCPUs (AMD EPYC).", "HSE06 band edges of a bulk crystal in our DFT code (2 atoms): 6 s on 16 vCPUs (AMD EPYC).", "r²SCAN+rVV10 relaxation of a slab in our DFT code, 3 runs (72 to 168 atoms): 96 to 541 s each on 16 vCPUs (AMD EPYC, Intel Xeon).", "r²SCAN+rVV10 single point of a slab in our DFT code (168 atoms): 914 s on 60 vCPUs (Intel Xeon).", "r²SCAN+rVV10 single point of a slab in our DFT code, 2 runs (72 to 96 atoms): 120 to 174 s each on 16 vCPUs (AMD EPYC)."]}